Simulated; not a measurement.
{"series": "Adsorption of CHF3 on the hydroxylated (100) faces of Si and Ge", "what_changes": "the share of Ge", "about": "These values are gathered from the members' own records, and the series may have further members that aren't given here. A pair of members is compared in the methods that have both. The methods disagree on it if two put it in opposite orders, each by more than any stated margin, and it's otherwise too close to tell if one is within that margin. Signs are counted likewise. A percentage is null where the mean size is within the margin. Agreement between methods doesn't show that they're right.", "quantities": [{"quantity": "adsorption energy, in eV", "methods_and_checks": ["Plane-wave PAW DFT, with one adsorbate in a periodic slab's cell. A learned potential proposed the poses, r²SCAN+rVV10 relaxed the best, and the other functionals took its lowest structure, which they relaxed again on metals and left as it was elsewhere, so another form may be lower in them. Each value is for the lowest structure found in which the adsorbate stays whole, counted from the clean slab and the free adsorbate, and is negative for binding. A member that reacted in every start, or in effect in its lowest structure, is missing. Reactions weren't searched for and no barrier was calculated, so a member with no remark on a lower product may be only metastable too. Members can also differ in their cell, as each one's coverage shows, and unlike surfaces in their slab's thickness and in how fully they're ended."], "members": [{"member": "Si(100)-(2×1), with one OH and one H on each dimer, and every OH on the same side of the row", "note": "0.8 per nm²; hydrogen-bonded; counted from a metastable form of the clean slab; its class is unchecked against measurements", "r²SCAN+rVV10": -0.33, "rev-vdW-DF2": -0.26, "RPBE-D3": -0.18, "HSE06-D3": -0.23, "ωB97M-V": -0.33}, {"member": "Si₀.₅Ge₀.₅(100), with OH on each dimer's Si and H on its Ge, on alternate sides of the row", "note": "0.8 per nm²; hydrogen-bonded; its class is unchecked against measurements", "r²SCAN+rVV10": -0.37, "rev-vdW-DF2": -0.28, "RPBE-D3": -0.22, "HSE06-D3": -0.28, "ωB97M-V": -0.37}, {"member": "Ge(100)-(2×1), with one OH and one H on each dimer, and every OH on the same side of the row", "note": "0.8 per nm²; hydrogen-bonded; its class is unchecked against measurements", "r²SCAN+rVV10": -0.39, "rev-vdW-DF2": -0.32, "RPBE-D3": -0.26, "HSE06-D3": -0.3, "ωB97M-V": -0.38}], "agreement": {"margin": 0.05, "all methods": {"on_each_member's_sign": {"agree": 3, "disagree": 0}, "on_each_pair's_order": {"agree": 0, "disagree": 0, "too_close_to_tell": 3}}, "rev-vdW-DF2 against r²SCAN+rVV10": {"on_each_member's_sign": {"agree": 3, "disagree": 0}, "on_each_pair's_order": {"agree": 1, "disagree": 0, "too_close_to_tell": 2}, "mean_difference": 0.0767, "mean_absolute_difference_as_percent_of_the_mean_size": 21.1, "mean_absolute_difference_in_changes_between_members_as_percent_of_their_mean_size": null}, "RPBE-D3 against r²SCAN+rVV10": {"on_each_member's_sign": {"agree": 3, "disagree": 0}, "on_each_pair's_order": {"agree": 1, "disagree": 0, "too_close_to_tell": 2}, "mean_difference": 0.143, "mean_absolute_difference_as_percent_of_the_mean_size": 39.4, "mean_absolute_difference_in_changes_between_members_as_percent_of_their_mean_size": null}, "HSE06-D3 against r²SCAN+rVV10": {"on_each_member's_sign": {"agree": 3, "disagree": 0}, "on_each_pair's_order": {"agree": 1, "disagree": 0, "too_close_to_tell": 2}, "mean_difference": 0.0933, "mean_absolute_difference_as_percent_of_the_mean_size": 25.7, "mean_absolute_difference_in_changes_between_members_as_percent_of_their_mean_size": null}, "ωB97M-V against r²SCAN+rVV10": {"on_each_member's_sign": {"agree": 3, "disagree": 0}, "on_each_pair's_order": {"agree": 0, "disagree": 0, "too_close_to_tell": 3}, "mean_difference": 0.00333, "mean_absolute_difference_as_percent_of_the_mean_size": 0.9, "mean_absolute_difference_in_changes_between_members_as_percent_of_their_mean_size": null}}}]}